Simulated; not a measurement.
{"series": "Adsorption of fluorinating gases on hydroxylated anatase TiO₂(001), with 4.7 terminal OH per nm²", "what_changes": "the gas", "about": "These values are gathered from the members' own records, and the series may have further members that aren't given here. A pair of members is compared in the methods that have both. The methods disagree on it if two put it in opposite orders, each by more than any stated margin, and it's otherwise too close to tell if one is within that margin. Signs are counted likewise. A percentage is null where the mean size is within the margin. Agreement between methods doesn't show that they're right.", "quantities": [{"quantity": "adsorption energy, in eV", "methods_and_checks": ["Plane-wave PAW DFT, with one adsorbate in a periodic slab's cell. A learned potential proposed the poses, r²SCAN+rVV10 relaxed the best, and the other functionals took its lowest structure, which they relaxed again on metals and left as it was elsewhere, so another form may be lower in them. Each value is for the lowest structure found in which the adsorbate stays whole, counted from the clean slab and the free adsorbate, and is negative for binding. A member that reacted in every start, or in effect in its lowest structure, is missing. Reactions weren't searched for and no barrier was calculated, so a member with no remark on a lower product may be only metastable too. Members can also differ in their cell, as each one's coverage shows, and unlike surfaces in their slab's thickness and in how fully they're ended."], "members": [{"member": "HF", "note": "0.8 per nm²; hydrogen-bonded; the search also met a lower product of a reaction, at -1.16 eV in r²SCAN+rVV10; its class is unchecked against measurements", "r²SCAN+rVV10": -0.69, "rev-vdW-DF2": -0.64, "RPBE-D3": -0.57, "HSE06-D3": -0.67, "ωB97M-V": -0.6}, {"member": "F2", "note": "0.8 per nm²; hydrogen-bonded; the search also met a lower product of a reaction, at -2.27 eV in r²SCAN+rVV10; its class is unchecked against measurements", "r²SCAN+rVV10": -0.25, "rev-vdW-DF2": -0.28, "RPBE-D3": -0.2, "HSE06-D3": 0.05, "ωB97M-V": 0.09}, {"member": "NF3", "note": "0.8 per nm²; no bond to the surface; the search also met a lower product of a reaction, at -4.58 eV in r²SCAN+rVV10; its class is unchecked against measurements", "r²SCAN+rVV10": -0.28, "rev-vdW-DF2": -0.18, "RPBE-D3": -0.16, "HSE06-D3": -0.19, "ωB97M-V": -0.26}, {"member": "SF4", "note": "0.8 per nm²; hydrogen-bonded; the search also met a lower product of a reaction, at -2.54 eV in r²SCAN+rVV10; its class is unchecked against measurements", "r²SCAN+rVV10": -0.56, "rev-vdW-DF2": -0.53, "RPBE-D3": -0.45, "HSE06-D3": -0.52, "ωB97M-V": -0.48}, {"member": "SF6", "note": "0.8 per nm²; no bond to the surface; its class is unchecked against measurements", "r²SCAN+rVV10": -0.32, "rev-vdW-DF2": -0.21, "RPBE-D3": -0.25, "HSE06-D3": -0.31, "ωB97M-V": -0.31}, {"member": "ClF3", "note": "0.8 per nm²; F bonded to the surface's Ti at 1.92 Å, with 1 Cl–F bond much stretched; its class is unchecked against measurements; its own record has a doubt", "r²SCAN+rVV10": -1.12, "rev-vdW-DF2": -0.89, "RPBE-D3": -0.46, "HSE06-D3": -0.66, "ωB97M-V": -0.81}, {"member": "XeF2", "note": "0.8 per nm²; F bonded to the surface's Ti at 2.48 Å, hydrogen-bonded; the search also met a lower product of a reaction, at -2.02 eV in r²SCAN+rVV10; its class is unchecked against measurements", "r²SCAN+rVV10": -0.59, "rev-vdW-DF2": -0.42, "RPBE-D3": -0.33, "HSE06-D3": -0.55, "ωB97M-V": -0.6}], "agreement": {"margin": 0.05, "all methods": {"on_each_member's_sign": {"agree": 6, "disagree": 1}, "on_each_pair's_order": {"agree": 14, "disagree": 4, "too_close_to_tell": 3}}, "rev-vdW-DF2 against r²SCAN+rVV10": {"on_each_member's_sign": {"agree": 7, "disagree": 0}, "on_each_pair's_order": {"agree": 17, "disagree": 1, "too_close_to_tell": 3}, "mean_difference": 0.0943, "mean_absolute_difference_as_percent_of_the_mean_size": 18.9, "mean_absolute_difference_in_changes_between_members_as_percent_of_their_mean_size": 30.3}, "RPBE-D3 against r²SCAN+rVV10": {"on_each_member's_sign": {"agree": 7, "disagree": 0}, "on_each_pair's_order": {"agree": 15, "disagree": 1, "too_close_to_tell": 5}, "mean_difference": 0.199, "mean_absolute_difference_as_percent_of_the_mean_size": 36.5, "mean_absolute_difference_in_changes_between_members_as_percent_of_their_mean_size": 60.0}, "HSE06-D3 against r²SCAN+rVV10": {"on_each_member's_sign": {"agree": 6, "disagree": 0, "too_close_to_tell": 1}, "on_each_pair's_order": {"agree": 17, "disagree": 0, "too_close_to_tell": 4}, "mean_difference": 0.137, "mean_absolute_difference_as_percent_of_the_mean_size": 25.2, "mean_absolute_difference_in_changes_between_members_as_percent_of_their_mean_size": 53.0}, "ωB97M-V against r²SCAN+rVV10": {"on_each_member's_sign": {"agree": 6, "disagree": 1}, "on_each_pair's_order": {"agree": 17, "disagree": 0, "too_close_to_tell": 4}, "mean_difference": 0.12, "mean_absolute_difference_as_percent_of_the_mean_size": 22.6, "mean_absolute_difference_in_changes_between_members_as_percent_of_their_mean_size": 46.5}}}]}